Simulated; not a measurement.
{"reaction": "MoO2Cl2 + CH3 → MoO2Cl + CH3Cl", "what": "Abstraction in the gas: CH3 takes Cl from Mo.", "about": "One reaction of two uncharged molecules in the gas. The first is a precursor for atomic layer or chemical vapour deposition, a fragment of one or the product of its earlier exchanges, and the other a co-reactant, etchant, by-product or radical that it may meet. Such reactions run where doses overlap, and are only analogues of those on a surface. The reaction was listed by rule, so the same pair may react faster in another way, and its molecules may never have been made. Each is taken as a monomer, though some, such as BH3 and many of Al's, dimerise. Formulas show which atoms are joined, and no multiple bonds.", "method": {"program": "PySCF 2.15.1, in Gaussian basis sets with density fitting. Elements beyond Kr have scalar-relativistic core potentials, and lighter ones no relativity.", "search": "The learned potential OrbMol-v2 searched each molecule's shapes, conformers and spins. It sought the path from random guesses with the bonds half made, and by drawing the free molecules together, and followed each saddle down on both sides. Isomers of one complex are taken to interconvert freely.", "structures": "The lowest few forms of each molecule and the lowest path's saddles were relaxed in ωB97X-D3(BJ), in def2-TZVP with def2-SVP on C and H. So were that path's intermediates, and the reactants' complex and the deepest one where the potential binds them by over 34 kJ/mol, in one whole spin. That functional also gave the harmonic vibrations (by finite differences), the dipoles, the Mayer bond orders and the Hirshfeld charges, whose free atoms are spherical, spin-restricted Hartree–Fock ones.", "energies": "Single points on those structures in def2-TZVPD, with no counterpoise correction. ωB97M-V is the main method, and each molecule has the spin that is lowest in it. Open shells are unrestricted, and so is a singlet saddle, pair's complex or molecule with a partly filled d shell, where ωB97X-D3(BJ) finds that lower. Those states were tested for stability only in that functional, from which the others start. The d⁰ molecules of Cr, Ru and Os were tested too, unless a doubt says otherwise, but are taken as open shells only where all four functionals prefer that by 8 kJ/mol or more, since exact exchange favours it. Other singlet molecules are restricted and untested. r²SCAN has no exact exchange, and usually puts barriers too low. Spin–orbit coupling is left out, but for the levels of free O, OH and halogen atoms, which are from separate first-order PBE0 runs in our DFT code.", "CCSD(T)": "On restricted Hartree–Fock orbitals with a frozen core, in def2-TZVPP, plus MP2's change on going to def2-QZVPP. It isn't extrapolated to a complete basis. Transition metals' outer s and p shells, and the d shells of Ga to Br and In to I, are correlated in these valence bases with no counterpoise correction, which overbinds their saddles and complexes (by up to 26 kJ/mol, or 39%, in a few tests in MP2).", "thermal_terms": "Ideal gases at 1 bar, of rigid rotors with unscaled harmonic vibrations, each in one conformer. The entropy of modes under about 100 cm⁻¹ is damped by Grimme's formula. All the methods share these terms.", "rates": "Transition-state theory from the free reactants over each saddle, with Eckart's tunnelling. That is in series with their meeting, as hard spheres 5 Å across, and with the products' parting, by detailed balance with such a meeting (or for a single product, with its falling apart at kT/h). They're forward rates, in the limit of high pressure, with any complex in a steady state. An error of 10 kJ/mol changes one eightfold at 300 °C. The shared entropies' error can be tenfold too, and isn't in the spread."}, "known_errors": ["Against measurements on small molecules, ωB97M-V missed three of our five marks. Its reaction enthalpies are off by 7 kJ/mol on average (8%) in 27 cases with no transition metal, which passed, and by 20 (24%) in 14 with one, which missed. Its 16 rates of abstraction are off threefold on average, which passed. Its 12 other rates are off twentyfold, and their changes between like cases by 106%, which missed. The worst are its only two of transition metals: Ti(NMe2)4 with NH3 is ten million times too slow, for no known reason, and Fe(CO)4 with H2, which changes spin, 20,000 times too fast. Its 20 activation energies are off by 7 kJ/mol (42%), which missed. In that order CCSD(T), which lacks that Ti case, is off by 6%, 16%, elevenfold, eightfold and 21%. Four more cases have no calculated rate. Nearly all the rates are of silanes and germanes, and none is of Mo, W, Ru, Rh or Ir, nor of an exchange between centres, a silylation, an addition to an oxo or a transfer of O.", "In 47 random cases with a rate, most of them small, a separate search from other random starts gave one over ten times higher in 1 (2%), by 300,000 times, and over ten times lower in 2.", "DFT refines only the potential's lowest saddle for a stage, unless that fails. "], "molecules": {"MoO2Cl2": {"spin": "singlet", "reacting_bonds": ["Mo–Cl 2.24 Å, order 1.00"], "charges_e": ["Mo +0.89"], "dipole_D": 1.02, "symmetry_number": 2}, "CH3": {"spin": "doublet", "dipole_D": 0.0, "symmetry_number": 6}, "MoO2Cl": {"spin": "doublet", "charges_e": ["Mo +0.86"], "dipole_D": 2.02, "symmetry_number": 1}, "CH3Cl": {"spin": "singlet", "reacting_bonds": ["C–Cl 1.77 Å, order 0.97"], "charges_e": ["C -0.08"], "dipole_D": 1.95, "symmetry_number": 3}}, "reaction_enthalpy_at_298_K_kJ_mol": {"ωB97M-V": 44.8, "PW6B95-D3(BJ)": 55.0, "PBE0-D3(BJ)": 61.0, "r²SCAN-D4": 93.5, "CCSD(T)": 62.3, "range": "48.7 kJ/mol, 77% of their mean size", "signs": "agree"}, "of_which_zero_point_kJ_mol": 15.7, "reaction_entropy_at_298_K_J_mol_K": 22.3, "ωB97M-V_reaction_free_energy_at_1_bar_kJ_mol": {"100 °C": 36.6, "200 °C": 35.0, "300 °C": 33.6, "400 °C": 32.5}, "paths": [{"whole_spin": "doublet", "tries": 264, "path": "The lowest found. A lower one may exist.", "stages": [{"saddle_between": "the reactants' complex and the products' complex, by descents in DFT", "imaginary_mode_cm-1": "671i", "enthalpy_over_the_free_reactants_at_298_K_kJ_mol": {"ωB97M-V": 60.9, "PW6B95-D3(BJ)": 43.9, "PBE0-D3(BJ)": 43.5, "r²SCAN-D4": 43.5, "CCSD(T)": 70.6, "range": "27.1 kJ/mol, 52% of their mean size", "signs": "agree"}, "of_which_zero_point_kJ_mol": 10.5, "entropy_at_298_K_J_mol_K": -127.4, "parting": ["Mo–Cl 2.25 Å, order 0.91"], "forming": ["C–Cl 2.26 Å, order 0.38"], "other_bonds_between_the_two": ["Mo–C 3.62 Å, order 0.17"], "charge_on_the_first_reactants_atoms_e": -0.13, "spin_on_them": 0.46, "structure_Å": "Mo 0.00 0.00 0.00; Cl -0.75 2.12 -0.05; Cl -0.58 -0.96 1.98; O 1.66 0.06 -0.17; O -0.71 -0.80 -1.29; C -0.13 2.98 -2.05; H 0.96 2.91 -1.94; H -0.57 3.98 -2.00; H -0.61 2.25 -2.71"}], "lowest_complexes_found": [{"what": "the products' complex", "enthalpy_over_the_free_reactants_at_298_K_kJ_mol": {"ωB97M-V": -19.0, "PW6B95-D3(BJ)": -5.0, "PBE0-D3(BJ)": -2.0, "r²SCAN-D4": 34.9, "range": "53.9 kJ/mol, 354% of their mean size", "signs": "differ"}, "entropy_at_298_K_J_mol_K": -121.4, "parting": ["Mo–Cl 2.47 Å, order 0.47"], "forming": ["C–Cl 1.80 Å, order 0.89"], "charge_on_the_first_reactants_atoms_e": -0.21, "spin_on_them": 0.98}, {"what": "the reactants' complex", "enthalpy_over_the_free_reactants_at_298_K_kJ_mol": {"ωB97M-V": -7.6, "PW6B95-D3(BJ)": -10.0, "PBE0-D3(BJ)": -8.7, "r²SCAN-D4": -7.6, "range": "2.4 kJ/mol, 28% of their mean size", "signs": "agree"}, "entropy_at_298_K_J_mol_K": -118.2, "parting": ["Mo–Cl 2.26 Å, order 0.99"], "forming": ["C–Cl 3.29 Å, order 0.00"], "other_bonds_between_the_two": ["Mo–C 3.03 Å, order 0.21"], "charge_on_the_first_reactants_atoms_e": -0.06, "spin_on_them": 0.13}]}], "rates": {"°C": [100, 200, 300, 400], "log10_rate_constant_cm3_per_molecule_and_s": {"ωB97M-V": [-21.6, -19.8, -18.6, -17.7], "PW6B95-D3(BJ)": [-19.3, -18.0, -17.1, -16.4], "PBE0-D3(BJ)": [-19.3, -17.9, -17.0, -16.4], "r²SCAN-D4": [-21.4, -18.7, -17.3, -16.5], "CCSD(T)": [-22.9, -20.8, -19.4, -18.5], "range": [3.6, 2.9, 2.4, 2.1]}, "ωB97M-V_log10_chance_per_collision": [-12.3, -10.6, -9.4, -8.6], "ωB97M-V_limited_at_300_°C_by": "a saddle", "ωB97M-V_tunnelling_factor_at_the_highest_saddle": [1.3, 1.2, 1.1, 1.1]}, "run_times": ["search over shapes, conformers and spins, with the learned potential OrbMol-v2, 4 runs (4 to 5 atoms): 13 to 24 s each on 4 vCPUs (AMD EPYC).", "ωB97X-D3(BJ) relaxations and vibrations, and single points in four functionals, in PySCF (5 atoms): 182 s on 8 vCPUs (Intel Xeon).", "ωB97X-D3(BJ) relaxations and vibrations, and single points in four functionals, in PySCF, 2 runs (4 to 5 atoms): 17 to 38 s each on 4 vCPUs (AMD EPYC).", "ωB97X-D3(BJ) relaxations and vibrations, and single points in four functionals, in PySCF (4 atoms): 399 s on 16 vCPUs (AMD EPYC).", "search for a reaction's path, with the learned potential OrbMol-v2, 2 runs (9 atoms): 225 to 367 s each on 16 vCPUs (AMD EPYC).", "ωB97X-D3(BJ) saddle search and vibrations, and single points in four functionals, in PySCF (9 atoms): 1,619 s on 8 vCPUs (AMD EPYC).", "ωB97X-D3(BJ) relaxation of a complex, its vibrations, and single points in four functionals, in PySCF, 2 runs (9 atoms): 684 to 821 s each on 8 vCPUs (AMD EPYC).", "CCSD(T) in a triple-zeta basis, and MP2 in that and a quadruple-zeta one, in PySCF (9 atoms): 7,147 s on 16 vCPUs (AMD EPYC).", "CCSD(T) in a triple-zeta basis, and MP2 in that and a quadruple-zeta one, in PySCF, 2 runs (4 to 5 atoms): 304 to 399 s each on 8 vCPUs (AMD EPYC, Intel Xeon).", "CCSD(T) in a triple-zeta basis, and MP2 in that and a quadruple-zeta one, in PySCF, 2 runs (4 to 5 atoms): 11 to 18 s each on 4 vCPUs (AMD EPYC)."]}